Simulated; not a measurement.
{"formula": "CaMg3GeN4", "space_group": "I4_1/a", "property": "orbital make-up of the electronic states", "method": {"name": "r²SCAN, with Löwdin's projections of the states", "program": "our DFT code", "known_error": "In our tests on 61 crystals, our DFT code and VASP agreed within 0.05 eV on a centre and 1 point on a share nine times in ten, but another choice of orbitals often changes a share by 10 to 60% of itself, and typically moves a centre by 0.1 eV, or by 0.3 for an early metal's d and 0.7 for a metal's p."}, "notes": ["Our DFT code projects the states on free atoms' orbitals, made orthogonal by Löwdin's method, and our own script averages over energy, so counts and shares are approximate.", "A shell's centre is the mean energy of the middle 80% of its filled states, over all its element's atoms, and its marks are the means around their 10% and 90% points. Its count includes its share of the bonds, so a formally empty shell has one too.", "What a shell has below the lowest energy that is counted, as in the 2s bands of N, O and F, is left out, so its count can be short.", "Energies are from the valence-band top, and states are counted down to −12 eV, or −17 for Ge 4s. A shell may have gaps between its marks, so its centre is a mean and needn't be a level. Weight in a distant band can pull a mark far out, and the centre too.", "The shares of the highest filled and the lowest empty state are means over any states that are degenerate with them. Those within 0.3 eV can differ, since a flatter band nearby can outweigh that state.", "The empty d shell of Ca is projected on for the shares, and not for the counts.", "The d shell of Ca is wide enough to take in part of the neighbours' states, so its weight in the filled states can be too high.", "The remaining notes are on the crystal's structure and ground state.", "The gap in r²SCAN is typically 20 to 30% too narrow, by our tests."], "caution": "Some of these results are doubtful; see the notes after them.", "values": {"filled_shells": {"Ge 4s": {"electrons_per_atom": 1.0, "centre_eV": -10.39, "lower_mark_eV": -15.1, "upper_mark_eV": -5.9}, "Ge 4p": {"electrons_per_atom": 1.2, "centre_eV": -3.51, "lower_mark_eV": -4.2, "upper_mark_eV": -2.0}, "N 2p": {"electrons_per_atom": 4.8, "centre_eV": -1.74, "lower_mark_eV": -4.4, "upper_mark_eV": -0.3}}, "shares_within_0.3_eV_of_the_valence_band_top_percent": {"N 2p": 93, "Ca 3d": 3, "the rest": 4}, "shares_within_0.3_eV_of_the_conduction_band_bottom_percent": {"N 2p": 8, "Ca 3d": 4, "Ge 4s": 3, "Ge 4p": 1, "the rest": 84}, "shares_of_the_highest_filled_state_percent": {"N 2p": 95, "Ca 3d": 2, "the rest": 3}, "shares_of_the_lowest_empty_state_percent": {"N 2p": 3, "Ge 4s": 3, "Ca 3d": 3, "Ge 4p": 1, "the rest": 90}}, "structure": {"origin_choice": 2, "cell": {"a": 11.632, "c": 13.499}, "sites": [["Ca", "16f", 0.2309, 0.0108, 0.4041], ["Mg", "16f", 0.003, 0.1069, 0.3182], ["Mg", "16f", 0.0184, 0.089, 0.0604], ["Mg", "16f", 0.0276, 0.0923, 0.5611], ["Ge", "16f", 0.0348, 0.0749, 0.8056], ["N", "16f", 0.0535, 0.4047, 0.9205], ["N", "16f", 0.0622, 0.4264, 0.6943], ["N", "16f", 0.0858, 0.4214, 0.1842], ["N", "16f", 0.0923, 0.4211, 0.4486]], "relaxed_in": "r²SCAN", "starting_structure": "a guess, made by putting other elements into another crystal's structure, and relaxing or resizing it with learned potentials"}, "ground_state": {"method": "r²SCAN", "program": "our DFT code", "energy_above_hull_meV_per_atom": 0, "magnetic_order": "none"}, "notes_on_the_results": {"notes": ["The rest of the states lies in shells that aren't named, such as most elements' outer s, or in no orbital, as between the atoms. At the conduction-band bottom it is so large that the named shells are a poor description. Most metals' empty p shells aren't projected on, so their neighbours' counts and shares take in part of that weight."]}, "run_times": {"this_property": ["Our DFT code, r²SCAN single point with density of states, 2 runs (72 atoms, 3×3×3 k-mesh, 7×7×7 k-mesh for the density of states): 3.0 to 4.7 min each on 16 vCPUs.", "Of these, the runs added for the analysis of the shells (methods run: r²SCAN) used 48 vCPU-minutes.", "Of these, the runs added for the analysis of the band edges (methods run: r²SCAN) used 75 vCPU-minutes.", "A calculation may also rest on runs that weren't added for it."]}}